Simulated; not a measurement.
{"film": "amorphous In–Zn oxide (In:Zn = 5:1)", "defect": "an oxygen vacancy", "series": "Oxygen vacancies in amorphous In–Zn oxide (In:Zn = 5:1), from site to site", "method": "Plane-wave PAW DFT in our DFT code, at the one k-point (¼, ¼, ¼) and at the film's own fixed lattice. r²SCAN found the structures, with the middle of a smooth cutoff at 330 eV in the searches and then at 540 eV. HSE06, DD-PBE0 and HISS are single points at those structures, at 510 eV. DD-PBE0 has 1/ε∞ = 0.244 of exact exchange, by the film's calculated ε∞, and HISS is a double range-separated hybrid. An even number of electrons was relaxed without spin, and then tested for a lower magnetic state in r²SCAN, but in the hybrids only at saddles with a narrow gap. \"HSE06, relaxed\" is no single point, but has each structure converged again in HSE06. At each charge DFT relaxed starting structures about the site, and for a full shell that stayed there a learned potential proposed more. The lowest form at the site was taken, which needn't be the lowest in the cell. Where hops were searched, it then settled, step by step, into any lower minimum that it reaches with its electrons kept, either over less than 0.2 eV or, if that minimum is no hop away, by a way no higher than its lowest hop. Values are for the settled form unless they say otherwise. A vacancy lies at that O site of the perfect film which is left over when all O are matched to those by the least movement, so it can move while trapped electrons stay on some of the same metals. An ionised one often settles at another site, and its main level then includes that move. Annealing, which wasn't done, would let an ionised one find lower sites and the glass close up further about it, and so raise its levels. A hop moves an O or H by over 1.5 Å to another site, or changes what an H is bonded to. It keeps any trapped electrons at every minimum and saddle on its way, and in r²SCAN has a barrier back of at least 0.15 eV. Its barrier is r²SCAN's highest saddle over the start, with no zero-point energy or correction for images. Where it has several, those within 0.1 eV of that one were tested too, and some lower ones, as where its prefactor is large. Its rate adds the waiting time over any of them that lengthens the wait by a quarter or more in some method. An untested one may still be the slowest. A rate is along that one way, and counts no time in any minimum but the start. A hop's end may fall further. A single hop may be undone, so these aren't the activation energies of diffusion. Climbing-image nudged elastic bands (NEBs) ran towards the likeliest neighbouring minima. A saddle was sought at each hump, and any that converged was relaxed down both sides, until saddles, or NEBs with no hump, joined the two ends, or a few rounds had run. The lowest hops found are given, with each sort of end in turn. Rates are from harmonic transition-state theory with quantum modes and no thermal expansion, times Skodje and Truhlar's tunnelling factor for a parabolic barrier. A prefactor is one saddle's rate divided by exp(−barrier/kT), so it includes the zero-point energy, which the barrier leaves out. Every method's rate has r²SCAN's prefactor, in which any other mode within 15 cm⁻¹ of zero counts as 15. The modes are the whole cell's, at the lower cutoff. Structures and charges are r²SCAN's. In, Ga and Zn count as bonded to O within 2.65, 2.35 and 2.5 Å, and to H within 2.45, 2.2 and 2.25. A bond to O is broken or made if it passes that by 0.15 Å on both sides. Coordinates are in Å from the O, the vacant site, the H or the middle of two H.", "film's_making": "The film is modelled by 7 cubic, periodic and stoichiometric cells of 174 atoms, with no surface and no hydrogen of their own. A learned potential cooled each from a melt, at 30 K/ps from 1,900 to 700 K, at no pressure. Most compositions were cooled more slowly, but those like this one then tend to crystallise. 1 more of this film's cells was dropped for beginning to crystallise. r²SCAN relaxed the cells to zero pressure, though a cube keeps a shear stress of about 1 GPa, and aged them: it put a vacancy (neutral, and +2) or a proton at each O, or a hydride beside each metal atom, relaxed, undid that and relaxed again, and kept any form that was over 0.04 eV lower with no O–O or metal–metal bond. A wider search can still find lower ones. A sputtered or ALD film isn't made so, and its structure may differ.", "known_errors": "At 34 sites r²SCAN's search was repeated with twice the effort and another seed. Of their 50 lowest barriers, 37 stayed within 0.05 eV. The rest moved by a median of 24%, and three several-fold, mostly as the defect began in another form. At the full cutoff and with opposite finite differences, 12 hops' r²SCAN prefactors moved by 0.08 of a decade (root mean square; 20%), but the harmonic approximation itself wasn't tested. Converged again in cells eight times as large, in r²SCAN at the lower cutoff, 61 barriers moved by 0.10 eV (root mean square; 12% of their mean), and most where the defect rearranges the film widely. Nine more had saddles whose filled level lay over r²SCAN's conduction edge or within 0.3 eV of it, and at least four of those ionised. Even with their electrons kept at the defect, the nine fell by 25% on average (17% in HSE06 at those structures), and two by over 75%. At the same structures, 31 r²SCAN barriers differed in VASP by 0.05 eV (root mean square; 6%). Against the RPA at the same structures, 36 barriers of defects with H were on average 12% lower in r²SCAN, and 7 to 8% in HSE06 and DD-PBE0, while HISS's scattered by 12%. For 24 of bare vacancies, the root mean square difference was 5% in HSE06 and DD-PBE0, 10% in r²SCAN and 14% in HISS. ", "lab_check": "We found no measured barrier or rate that is known to be this defect's, so these values are unchecked. Models of films' anneals and transistors' drift that were built on like calculations have missed their tests against measurements.", "cell": {"atoms": "In60 Zn12 O102", "side_Å": 13.3, "film's_density_g/cm³": 6.63}, "site": "cell 1, site 140 (In3Zn), an O that was chosen at random, apart from its cell's others", "charges": [{"charge": "+2", "start": {"vacant_O_site_in_the_perfect_film": {"its_metals_(and_how_many_O_each_has)": "Zn at 2.07 Å (5 O), In at 2.13 Å (5 O), In at 2.36 Å (6 O), In at 2.42 Å (6 O)", "Bader_charge_e": -1.3, "electron's_potential_energy_over_the_mean_at_O_eV": -0.05}}, "search": "14 relaxations at neighbouring places, 17 NEBs and 17 saddles", "hops": [{"hop": "the vacancy moves", "saddles_on_the_way": 1, "film's_change": {"furthest_move": "O by 2.79 Å", "move_over_0.5_Å": "3 O, 2 Zn and 2 In", "bonds_broken": "4 In–O and 1 Zn–O", "bonds_made": "6 In–O and 1 Zn–O"}, "saddle": {"its_unstable_mode_moves_most": "O", "moving_O's_metals": "Zn at 1.97 Å (4 O), In at 2.09 Å (5 O), In at 2.16 Å (6 O)", "atoms_within_3.5_Å_of_the_moving_O_xyz": "O 0.00 0.00 0.00; Zn -0.43 1.51 1.19; In -0.41 -2.03 0.29; In 1.47 0.68 -1.44; O 0.73 2.52 -0.10; O 0.65 -1.16 -2.27; In -1.30 -0.49 -2.35; In 2.43 -0.33 1.55; O 0.95 -1.86 2.02; O -0.35 1.40 -2.55; O -1.96 -1.47 1.67; O -2.12 -1.98 -1.02; O -0.59 0.82 3.02; O 3.15 0.90 0.00; In -0.71 3.11 -1.40", "imaginary_wavenumber_cm⁻¹": 123}, "end": {"metals_about_the_emptied_site": "In3Zn"}, "end_over_the_start_eV": {"r²SCAN": -0.72, "HSE06": -0.62, "DD-PBE0": -0.63, "HISS": -0.55, "HSE06, relaxed": -0.64}, "barrier_eV": {"r²SCAN": 0.28, "HSE06": 0.27, "DD-PBE0": 0.27, "HISS": 0.27, "HSE06, relaxed": 0.26}, "barrier's_range_across_methods": {"eV": 0.01, "percent_of_their_mean": 5}, "zero-point_change_eV": 0.0, "rates": {"100 °C": {"prefactor_THz": 3.2, "log10_of_the_rate_per_second": {"r²SCAN": 8.8, "HSE06": 8.9, "DD-PBE0": 8.9, "HISS": 8.9, "HSE06, relaxed": 9.0}, "range_in_decades": 0.2}, "250 °C": {"prefactor_THz": 3.3, "log10_of_the_rate_per_second": {"r²SCAN": 9.9, "HSE06": 9.9, "DD-PBE0": 9.9, "HISS": 9.9, "HSE06, relaxed": 10.0}, "range_in_decades": 0.1}, "400 °C": {"prefactor_THz": 3.3, "log10_of_the_rate_per_second": {"r²SCAN": 10.5, "HSE06": 10.5, "DD-PBE0": 10.5, "HISS": 10.5, "HSE06, relaxed": 10.6}, "range_in_decades": 0.1}}}, {"hop": "the vacancy moves", "saddles_on_the_way": 1, "film's_change": {"furthest_move": "O by 1.88 Å", "move_over_0.5_Å": "3 O, 1 In and 1 Zn", "bonds_broken": "3 In–O", "bonds_made": "4 In–O"}, "saddle": {"its_unstable_mode_moves_most": "In", "moving_O's_metals": "Zn at 2.02 Å (4 O), In at 2.07 Å (4 O), In at 2.28 Å (6 O)", "atoms_within_3.5_Å_of_the_moving_O_xyz": "O 0.00 0.00 0.00; Zn 1.78 -0.88 -0.39; In -1.94 0.04 -0.71; In -0.58 -1.68 1.42; O 1.62 -1.61 1.44; In 0.58 2.31 1.50; O -2.18 -1.96 0.01; O -0.22 1.88 -2.50; O 2.47 1.61 1.11; O -1.14 -0.48 2.93; In 1.36 0.70 -2.95; O 2.89 0.08 -1.76; O -3.21 1.30 0.21; Zn 2.89 -0.08 1.97", "imaginary_wavenumber_cm⁻¹": 82}, "end": {"metals_about_the_emptied_site": "In3Zn"}, "end_over_the_start_eV": {"r²SCAN": -0.11, "HSE06": -0.14, "DD-PBE0": -0.14, "HISS": -0.17, "HSE06, relaxed": -0.15}, "barrier_eV": {"r²SCAN": 0.41, "HSE06": 0.41, "DD-PBE0": 0.41, "HISS": 0.44, "HSE06, relaxed": 0.41}, "barrier's_range_across_methods": {"eV": 0.03, "percent_of_their_mean": 8}, "zero-point_change_eV": 0.0, "rates": {"100 °C": {"prefactor_THz": 2.6, "log10_of_the_rate_per_second": {"r²SCAN": 6.9, "HSE06": 6.9, "DD-PBE0": 6.9, "HISS": 6.5, "HSE06, relaxed": 6.8}, "range_in_decades": 0.4}, "250 °C": {"prefactor_THz": 2.6, "log10_of_the_rate_per_second": {"r²SCAN": 8.5, "HSE06": 8.5, "DD-PBE0": 8.5, "HISS": 8.2, "HSE06, relaxed": 8.4}, "range_in_decades": 0.3}, "400 °C": {"prefactor_THz": 2.6, "log10_of_the_rate_per_second": {"r²SCAN": 9.3, "HSE06": 9.4, "DD-PBE0": 9.3, "HISS": 9.1, "HSE06, relaxed": 9.3}, "range_in_decades": 0.2}}}, {"hop": "the vacancy moves", "saddles_on_the_way": 1, "film's_change": {"furthest_move": "O by 2.89 Å", "move_over_0.5_Å": "3 O, 2 In and 2 Zn", "bonds_broken": "4 In–O and 1 Zn–O", "bonds_made": "2 In–O and 2 Zn–O"}, "saddle": {"its_unstable_mode_moves_most": "O", "moving_O's_metals": "Zn at 2.01 Å (4 O), In at 2.10 Å (5 O), In at 2.40 Å (6 O), In at 2.60 Å (6 O)", "atoms_within_3.5_Å_of_the_moving_O_xyz": "O 0.00 0.00 0.00; Zn 1.43 1.36 0.39; In -1.89 -0.76 -0.50; In 1.52 -1.76 -0.58; O -0.31 -1.90 -1.71; In -0.92 1.00 2.21; O 2.69 -0.03 -0.39; O 1.26 0.99 2.32; O -2.63 0.72 0.96; In 0.28 -0.25 -3.00; O -0.55 2.86 1.05; In 1.21 -1.09 2.77; O -0.91 -0.97 3.02; O 2.41 -2.02 1.40", "imaginary_wavenumber_cm⁻¹": 96}, "end": {"metals_about_the_emptied_site": "In4"}, "end_over_the_start_eV": {"r²SCAN": -0.44, "HSE06": -0.53, "DD-PBE0": -0.53, "HISS": -0.65, "HSE06, relaxed": -0.56}, "barrier_eV": {"r²SCAN": 0.44, "HSE06": 0.4, "DD-PBE0": 0.4, "HISS": 0.37, "HSE06, relaxed": 0.38}, "barrier's_range_across_methods": {"eV": 0.07, "percent_of_their_mean": 17}, "zero-point_change_eV": 0.0, "rates": {"100 °C": {"prefactor_THz": 7.8, "log10_of_the_rate_per_second": {"r²SCAN": 7.0, "HSE06": 7.5, "DD-PBE0": 7.5, "HISS": 7.9, "HSE06, relaxed": 7.7}, "range_in_decades": 0.9}, "250 °C": {"prefactor_THz": 8.5, "log10_of_the_rate_per_second": {"r²SCAN": 8.7, "HSE06": 9.1, "DD-PBE0": 9.1, "HISS": 9.4, "HSE06, relaxed": 9.2}, "range_in_decades": 0.7}, "400 °C": {"prefactor_THz": 8.8, "log10_of_the_rate_per_second": {"r²SCAN": 9.7, "HSE06": 10.0, "DD-PBE0": 10.0, "HISS": 10.2, "HSE06, relaxed": 10.1}, "range_in_decades": 0.5}}}]}, {"charge": "0", "start": {"vacant_O_site_in_the_perfect_film": {"its_metals_(and_how_many_O_each_has)": "Zn at 2.07 Å (5 O), In at 2.13 Å (5 O), In at 2.36 Å (6 O), In at 2.42 Å (6 O)", "Bader_charge_e": -1.3, "electron's_potential_energy_over_the_mean_at_O_eV": -0.05}, "trapped_electrons": {"of_the_highest_filled_level": "In with 4 O has 23% (and gains 0.65 e), In with 5 O has 5% (and gains 0.14 e)", "closest_of_those_metals": "In–In at 3.12 Å, against 3.21 in the perfect film"}}, "search": "15 relaxations at neighbouring places, 11 NEBs and 11 saddles", "ionising": "It can give electrons to the conduction band. In r²SCAN the lowest such way found has its top 0.02 eV over the start. That is only an upper bound, and has no rate, since the band lies well over its true edge at this k-point.", "hops": "None with a converged saddle and its electrons trapped all the way was found within about 3.5 eV, which doesn't show that there is none."}], "note_on_the_runs": "A run of rough relaxations has up to four, with the time of all and the steps of the longest.", "run_times": ["rough r²SCAN relaxations of a search, in our DFT code, 8 runs (173 atoms): 212 to 514 s each on 8 vCPUs (AMD EPYC).", "rough r²SCAN bands, with their saddles and descents, in our DFT code, 28 runs (173 atoms): 106 to 2,015 s each on 8 vCPUs (AMD EPYC, Intel Xeon).", "r²SCAN saddle search and single point, in our DFT code, 4 runs (173 atoms): 246 to 445 s each on 8 vCPUs (AMD EPYC).", "single points in HSE06, DD-PBE0, HISS, with the search for lower states, in our DFT code, 6 runs (173 atoms): 37 to 40 s each on one H200.", "HSE06 saddle search and single point, in our DFT code, 3 runs (173 atoms): 28 to 44 s each on one H200.", "r²SCAN relaxation and single point, in our DFT code, 3 runs (173 atoms): 180 to 355 s each on 8 vCPUs (AMD EPYC).", "HSE06 relaxation and single point, in our DFT code, 3 runs (173 atoms): 19 to 21 s each on one H200.", "the whole cell's rough r²SCAN force constants, by finite differences, in our DFT code, 4 runs (173 atoms): 157 to 180 s each on one H200."]}